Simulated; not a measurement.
{"material": "C2/c MgGeO₃(110) on C2/m Al₂O₃(100)", "family": "junctions of semiconductors and insulators", "design": {"substrate": "Al2O3 C2/m", "film": "MgGeO3", "fit": 1}, "method": "One abrupt interface between two stoichiometric slabs in vacuum, at 0 K, with the film strained to the substrate. Indices are on the axes of each space group's standard setting. Each crystal was relaxed beforehand in r²SCAN+rVV10 in VASP. The learned potential PET-MAD ranked its faces and endings, and with D3 chose the arrangement, and but for magnetic metals and some other magnets set the film's thinning and inner displacements and each slab's far face, which DFT holds as they are. r²SCAN+rVV10 in our DFT code (PAW, 480 eV, dipole correction) relaxed up to 6 Å on each side of the interface, and the same atoms of each slab alone, for up to three pairs of endings. The values are those of the pair with the highest work of separation less the cost of its two cuts, which is the potential's less what the bare slabs gain in DFT. Band edges are those of the unstrained bulk crystals in HSE06, plus any spin–orbit shift from r²SCAN in VASP, lined up by the atoms' potentials in each slab's middle, and followed to the interface along any field there.", "check_against_measurements": {"summary": "The valence offsets were compared with published measurements on 103 pairs, whatever face was measured, and the conduction offsets on 40, many of them derived from measured gaps. They were 0.91 and 0.93 eV off (root mean square). Half of the valence offsets were within 0.38 eV, but 19 missed by over 1 eV, and the worst by 3.9 eV. Sorted afterwards, those with a face that is said to be made neutral by a partly filled plane, or with a warning of a field, did no better than predicting no change, and those with a gap of over 6 eV were about 1.2 eV off. The work and the dipole are unchecked. About a fifth of the library was added after this comparison: most of its magnets, ordered alloys and semimetals, every crystal of over 24 atoms, and those with Pr, Nd or a noble gas.", "properties": {"valence offset": {"bar": "missed, with a mean error in a change of 0.92 eV, against a bar of 0.35 and 1.76 for predicting no change", "least_change_taken_as_resolved": "0.95 eV"}, "conduction offset": {"bar": "missed, with a mean error in a change of 0.70 eV, against a bar of 0.35 and 1.42 for predicting no change", "least_change_taken_as_resolved": "0.95 eV"}}}, "known_limit": "Our DFT code often warns that a k-mesh, which is shifted off Γ, lacks the crystal's symmetry. For 107 bulk crystals with that warning, the HSE06 gaps were within 0.1 eV of VASP's. Its effect on the slabs is untested.", "warnings": ["Nothing tests how far the two crystals would react in time, or whether this interface could be grown. Other faces, endings or oxygen contents can give very different values."], "substrate": {"formula": "Al2O3", "space_group": "C2/m", "lattice_lengths_A": [11.754, 2.903, 5.61], "face": "(100)", "cells_in_the_ending": 1, "outer_planes_before_relaxing": "AlO₂, Al at 0.9 Å, O₂ at 2.0 Å", "on_the_relaxed_bare_face": "each element's outermost atom lies at a depth of 0.0 Å for O and 0.3 Å for Al", "hse06_gap_eV": 6.64, "r2scan_rvv10_gap_without_spin_orbit_coupling_eV": 5.57, "spin_orbit_coupling_included": false, "bare_ionisation_energy_eV": 7.93, "bare_electron_affinity_eV": 1.3}, "film": {"formula": "MgGeO3", "space_group": "C2/c", "lattice_lengths_A": [9.559, 8.865, 5.145], "face": "(110)", "cells_in_the_ending": 1, "outer_planes_before_relaxing": "O, MgO at 0.6 Å, GeO at 1.2 Å, MgO at 1.6 Å", "on_the_relaxed_bare_face": "each element's outermost atom lies at a depth of 0.0 Å for O, 0.7 Å for Mg and 1.1 Å for Ge", "note": "The lattice lengths are the unstrained crystal's, and the bare levels the strained film's.", "hse06_gap_eV": 4.59, "r2scan_rvv10_gap_without_spin_orbit_coupling_eV": 3.4, "spin_orbit_coupling_included": true, "bare_ionisation_energy_eV": 8.34, "bare_electron_affinity_eV": 3.76}, "fit": "2 cells of MgGeO₃(110) on 4 of Al₂O₃(100), with [1-10] along [011], in 65.1 Å² and 280 atoms; the film is strained by +1.7% and −3.7% in the plane and +1.0% along its normal", "values": {"valence_offset_eV": -0.23, "conduction_offset_eV": -2.29, "work_of_separation_J_per_m2": 0.68, "shortest_distance_across_A": 1.87, "interface_dipole_eV": 0.17, "alignment": "staggered (type II), with the lower conduction edge in MgGeO₃ and the higher valence edge in Al₂O₃"}, "standard_errors": {}, "definitions": {"valence_offset_eV": "The film's valence edge less the substrate's.", "conduction_offset_eV": "The film's conduction edge less the substrate's.", "work_of_separation_J_per_m2": "The energy to part the interface into two relaxed slabs, with the film still strained.", "shortest_distance_across_A": "The shortest distance between an atom of the substrate and one of the film.", "interface_dipole_eV": "How far joining raises the film's levels against the substrate's, from where a common vacuum level puts them."}, "search": ["the learned potential PET-MAD, with D3's dispersion, relaxed 32 placings, and has a work of separation of 0.68 J/m² for this one", "Al₂O₃ ends, before relaxing and in one cell of its face, in AlO₂, Al at 0.9 Å, O₂ at 2.0 Å", "MgGeO₃ ends, before relaxing and in one cell of its face, in O, MgO at 0.6 Å, GeO at 1.2 Å, MgO at 1.6 Å"], "other_endings": [], "bonding": "shortest distance across 1.87 Å (O–Al, the film's atom first); contacts within 1.17 times their covalent radii and 0.7 Å of both atoms' shortest: O–Al 1.5 per nm² at 1.87 Å, Mg–O 3.1 per nm² at 2.21–2.26 Å, Mg–Al 1.5 per nm² at 2.95 Å", "structure": {"cell_A": [[2.903, 5.61, 0.0], [-8.709, 5.61, 0.0], [0.0, 0.0, 56.0]], "symbols": "O O Al Al O O Al Al O O O O Al Al O O Al Al O O O O Al Al O O Al Al O O O O Al Al O O Al Al O O O O Al Al O O Al Al O O O O Al Al O O Al Al O O O O Al Al O O Al Al O O O O Al Al O O Al Al O O O O Al Al O O Al Al O O O O Al Al O O Al Al O O O O Al Al O O Al Al O O O O Al Al O O Al Al O O O O Al Al O O Al Al O O O O Al Al O O Al Al O O O O Al Al O O Al Al O O O O Al Al O O Al Al O O O Mg O Ge O Mg O O Ge O O Ge O O Mg O Ge O Mg O O Mg O Ge O Mg O O Ge O O Ge O O Mg O Ge O Mg O O Mg O Ge O Mg O O Ge O O Ge O O Mg O Ge O Mg O O Mg O Ge O Mg O O Ge O O Ge O O Mg O Ge O Mg O O Mg O Ge O Mg O O Ge O O Ge O O Mg O Ge O Mg O O Mg O Ge O Mg O O Ge O O Ge O O Mg O Ge O Mg O", "substrate_atoms": 160, "positions_from_the_learned_potential_A": [[-4.35, 6.75, 6.99], [-4.35, 9.92, 7.01], [-5.81, 11.14, 7.24], [-4.35, 8.33, 7.82], [-5.81, 8.31, 8.84], [-5.8, 11.17, 9.06], [-7.26, 5.52, 10.03], [-5.8, 8.41, 10.72], [-4.35, 9.57, 10.81], [-4.35, 7.06, 10.92], [-5.81, 8.25, 12.67], [-2.9, 5.72, 12.8], [-4.35, 6.89, 12.84], [-5.81, 9.77, 13.61], [-4.35, 9.72, 14.59], [-4.35, 7.02, 14.7], [-5.81, 6.97, 15.68], [-4.35, 9.84, 16.45], [-5.81, 11.02, 16.49], [-2.9, 8.49, 16.62], [-4.35, 9.67, 18.37], [-4.35, 7.14, 18.5], [-5.81, 8.32, 18.54], [-7.26, 5.59, 19.31], [-5.81, 11.15, 20.29], [-5.81, 8.44, 20.4], [-4.35, 8.39, 21.38], [-5.81, 5.66, 22.15], [-4.35, 6.84, 22.19], [-4.35, 9.92, 22.32], [-5.8, 11.1, 24.07], [-2.9, 8.58, 24.16], [-4.34, 9.75, 24.26], [-5.83, 7.02, 25.0], [-4.34, 7.01, 25.9], [-4.33, 9.87, 26.14], [-5.79, 4.23, 27.18], [-4.35, 7.03, 27.7], [-2.88, 8.27, 28.06], [-2.89, 5.85, 27.84], [-1.45, 6.75, 6.99], [-4.35, 4.31, 7.01], [-5.81, 5.53, 7.24], [-1.45, 8.33, 7.82], [-2.9, 8.31, 8.84], [-5.8, 5.56, 9.06], [-4.35, 5.52, 10.03], [-2.9, 8.41, 10.72], [-4.35, 3.97, 10.81], [-1.45, 7.06, 10.92], [-2.9, 8.25, 12.67], [-0.0, 5.72, 12.8], [-1.45, 6.89, 12.84], [-5.81, 4.16, 13.61], [-4.35, 4.11, 14.59], [-1.45, 7.02, 14.7], [-2.9, 6.97, 15.68], [-4.35, 4.23, 16.45], [-5.81, 5.41, 16.49], [-2.9, 2.88, 16.62], [-4.35, 4.06, 18.37], [-1.45, 7.14, 18.5], [-2.9, 8.32, 18.54], [-4.35, 5.59, 19.31], [-5.81, 5.54, 20.29], [-2.9, 8.44, 20.4], [-1.45, 8.39, 21.38], [-2.9, 5.66, 22.15], [-1.45, 6.84, 22.19], [-4.35, 4.31, 22.32], [-5.81, 5.49, 24.08], [-2.9, 2.97, 24.15], [-4.35, 4.14, 24.27], [-2.89, 7.02, 24.95], [-1.43, 7.02, 25.91], [-4.35, 4.2, 26.16], [-2.93, 4.2, 27.2], [-1.45, 6.94, 27.73], [-2.94, 2.59, 28.07], [0.04, 5.76, 27.92], [-7.26, 6.75, 6.99], [1.45, 4.31, 7.01], [0.0, 5.53, 7.24], [-7.26, 8.33, 7.82], [0.0, 2.7, 8.84], [0.0, 5.56, 9.06], [1.45, 5.52, 10.03], [0.0, 2.8, 10.72], [1.45, 3.97, 10.81], [-7.26, 7.06, 10.92], [0.0, 2.64, 12.67], [-5.81, 5.72, 12.8], [-7.26, 6.89, 12.84], [-0.0, 4.16, 13.61], [1.45, 4.11, 14.59], [-7.26, 7.02, 14.7], [0.0, 1.36, 15.68], [1.45, 4.23, 16.45], [-0.0, 5.41, 16.49], [-5.81, 8.49, 16.62], [1.45, 4.06, 18.37], [-7.26, 7.14, 18.5], [0.0, 2.71, 18.54], [1.45, 5.59, 19.31], [-0.0, 5.54, 20.29], [0.0, 2.83, 20.4], [-7.26, 8.39, 21.38], [0.0, 0.05, 22.15], [-7.26, 6.84, 22.19], [1.45, 4.31, 22.32], [-0.0, 5.48, 24.06], [-5.81, 8.58, 24.19], [1.46, 4.14, 24.24], [0.02, 1.42, 24.99], [-7.27, 6.98, 26.0], [1.46, 4.26, 26.11], [-5.8, 9.85, 27.11], [-7.22, 7.11, 27.91], [-5.75, 8.27, 27.87], [-5.78, 5.81, 27.98], [-1.45, 1.14, 6.99], [-1.45, 4.31, 7.01], [-2.9, 5.53, 7.24], [-1.45, 2.72, 7.82], [-2.9, 2.7, 8.84], [-2.9, 5.56, 9.06], [-1.45, 5.52, 10.03], [-2.9, 2.8, 10.72], [-1.45, 3.97, 10.81], [-1.45, 1.45, 10.92], [-2.9, 2.64, 12.67], [-0.0, 0.11, 12.8], [-1.45, 1.28, 12.84], [-2.9, 4.16, 13.61], [-1.45, 4.11, 14.59], [-1.45, 1.41, 14.7], [0.0, 6.97, 15.68], [-1.45, 4.23, 16.45], [-2.9, 5.41, 16.49], [-0.0, 2.88, 16.62], [-1.45, 4.06, 18.37], [-1.45, 1.53, 18.5], [-2.9, 2.71, 18.54], [-1.45, 5.59, 19.31], [-2.9, 5.54, 20.29], [-2.9, 2.83, 20.4], [-1.45, 2.78, 21.38], [0.0, 5.66, 22.15], [-1.45, 1.23, 22.19], [-1.45, 4.31, 22.32], [-2.9, 5.48, 24.06], [0.0, 2.97, 24.19], [-1.46, 4.14, 24.25], [0.01, 7.03, 24.93], [-1.45, 1.36, 25.92], [-1.5, 4.22, 26.13], [-0.01, 4.2, 27.07], [-1.45, 1.38, 27.72], [-0.08, 2.63, 27.86], [-0.04, 0.1, 28.15], [-7.39, 5.48, 49.01], [-7.09, 7.22, 48.32], [-6.65, 9.16, 48.34], [-5.19, 10.01, 47.93], [-0.12, 2.13, 47.66], [0.35, 3.98, 47.2], [0.45, 6.03, 47.32], [-5.99, 6.98, 46.69], [-0.95, 1.11, 46.57], [-5.66, 10.88, 46.37], [1.12, 3.4, 45.4], [-6.46, 7.62, 45.18], [-1.38, 1.73, 45.02], [-0.58, 5.49, 44.51], [-4.74, 10.36, 44.4], [-7.25, 6.71, 43.93], [0.7, 4.36, 43.94], [2.17, 5.09, 43.51], [-0.47, 1.41, 43.18], [-0.09, 3.38, 42.75], [-2.39, 1.73, 42.44], [-6.37, 6.5, 42.01], [-6.1, 8.43, 41.67], [-0.28, 6.38, 41.22], [0.4, 1.2, 41.27], [0.78, 3.17, 40.86], [1.0, 5.23, 40.67], [-1.15, 3.35, 40.19], [-0.37, 0.31, 39.99], [-5.04, 10.14, 39.74], [-7.09, 8.22, 38.93], [-5.95, 6.83, 38.69], [-0.82, 0.99, 38.48], [-0.07, 4.71, 38.01], [0.16, 6.77, 37.82], [-6.72, 5.94, 37.41], [1.22, 3.57, 37.45], [-6.02, 9.92, 37.0], [0.05, 0.64, 36.67], [0.43, 2.61, 36.24], [1.03, 6.57, 35.92], [-1.5, 2.92, 35.49], [-5.62, 7.67, 35.21], [0.22, 5.59, 34.75], [-7.8, 6.04, 34.72], [-7.41, 8.01, 34.32], [1.49, 4.47, 34.14], [-0.62, 2.6, 33.64], [-5.68, 10.75, 33.46], [-0.2, 6.54, 33.28], [-6.54, 7.47, 32.42], [-1.07, 3.21, 32.11], [2.52, 5.77, 31.94], [0.44, 3.89, 31.33], [0.53, 5.96, 31.46], [-1.86, 2.2, 30.96], [-6.9, 8.38, 30.9], [-5.43, 9.15, 30.5], [-8.02, 5.45, 30.23], [-7.42, 7.23, 29.76], [-3.04, 2.68, 49.01], [-2.73, 4.42, 48.32], [-2.3, 6.35, 48.34], [-0.84, 7.2, 47.93], [-4.48, 4.94, 47.66], [-4.0, 6.79, 47.2], [-3.91, 8.84, 47.32], [-1.63, 4.18, 46.69], [-5.31, 3.91, 46.57], [-1.31, 8.08, 46.37], [-3.23, 6.21, 45.4], [-2.11, 4.81, 45.18], [-5.73, 4.54, 45.02], [-4.94, 8.29, 44.51], [-0.38, 7.55, 44.4], [-2.9, 3.91, 43.93], [-3.66, 7.17, 43.94], [-2.19, 7.89, 43.51], [-4.82, 4.22, 43.18], [-4.44, 6.18, 42.75], [-6.75, 4.53, 42.44], [-2.02, 3.7, 42.01], [-1.75, 5.63, 41.67], [-4.64, 9.18, 41.22], [-3.95, 4.01, 41.27], [-3.57, 5.98, 40.86], [-3.35, 8.04, 40.67], [-5.5, 6.15, 40.19], [-4.73, 3.11, 39.99], [-0.68, 7.33, 39.74], [-2.73, 5.42, 38.93], [-1.59, 4.03, 38.69], [-5.17, 3.79, 38.48], [-4.42, 7.52, 38.01], [-4.2, 9.58, 37.82], [-2.36, 3.13, 37.41], [-3.13, 6.37, 37.45], [-1.67, 7.12, 37.0], [-4.3, 3.44, 36.67], [-3.92, 5.41, 36.24], [-3.33, 9.37, 35.92], [-5.85, 5.73, 35.49], [-1.25, 4.87, 35.19], [-4.15, 8.39, 34.76], [-3.42, 3.23, 34.74], [-3.05, 5.2, 34.32], [-2.86, 7.27, 34.18], [-4.95, 5.39, 33.68], [-1.33, 7.94, 33.5], [-4.57, 9.34, 33.3], [-2.09, 4.7, 32.33], [-5.43, 6.04, 32.17], [-1.76, 8.54, 31.97], [-3.93, 6.77, 31.44], [-3.71, 8.8, 31.51], [-6.28, 5.05, 31.08], [-2.67, 5.6, 30.83], [-1.23, 6.4, 30.28], [-3.6, 2.71, 30.22], [-3.56, 4.54, 29.87]], "relaxed_positions_A": [[-4.35, 6.75, 6.99], [-4.35, 9.92, 7.01], [-5.81, 11.14, 7.24], [-4.35, 8.33, 7.82], [-5.81, 8.31, 8.84], [-5.8, 11.17, 9.06], [-7.26, 5.52, 10.03], [-5.8, 8.41, 10.72], [-4.35, 9.57, 10.81], [-4.35, 7.06, 10.92], [-5.81, 8.25, 12.67], [-2.9, 5.72, 12.8], [-4.35, 6.89, 12.84], [-5.81, 9.77, 13.61], [-4.35, 9.72, 14.59], [-4.35, 7.02, 14.7], [-5.81, 6.97, 15.68], [-4.35, 9.84, 16.45], [-5.81, 11.02, 16.49], [-2.9, 8.49, 16.62], [-4.35, 9.67, 18.37], [-4.35, 7.14, 18.5], [-5.81, 8.32, 18.54], [-7.26, 5.59, 19.31], [-5.81, 11.15, 20.29], [-5.81, 8.44, 20.4], [-4.35, 8.39, 21.38], [-5.81, 5.66, 22.15], [-4.35, 6.84, 22.19], [-4.35, 9.92, 22.32], [-5.8, 11.1, 24.08], [-2.9, 8.58, 24.18], [-4.35, 9.75, 24.26], [-5.83, 7.02, 25.01], [-4.34, 7.0, 25.91], [-4.33, 9.87, 26.14], [-5.8, 4.23, 27.19], [-4.36, 7.02, 27.72], [-2.88, 8.26, 28.07], [-2.89, 5.85, 27.84], [-1.45, 6.75, 6.99], [-4.35, 4.31, 7.01], [-5.81, 5.53, 7.24], [-1.45, 8.33, 7.82], [-2.9, 8.31, 8.84], [-5.8, 5.56, 9.06], [-4.35, 5.52, 10.03], [-2.9, 8.41, 10.72], [-4.35, 3.97, 10.81], [-1.45, 7.06, 10.92], [-2.9, 8.25, 12.67], [0.0, 5.72, 12.8], [-1.45, 6.89, 12.84], [-5.81, 4.16, 13.61], [-4.35, 4.11, 14.59], [-1.45, 7.02, 14.7], [-2.9, 6.97, 15.68], [-4.35, 4.23, 16.45], [-5.81, 5.41, 16.49], [-2.9, 2.88, 16.62], [-4.35, 4.06, 18.37], [-1.45, 7.14, 18.5], [-2.9, 8.32, 18.54], [-4.35, 5.59, 19.31], [-5.81, 5.54, 20.29], [-2.9, 8.44, 20.4], [-1.45, 8.39, 21.38], [-2.9, 5.66, 22.15], [-1.45, 6.84, 22.19], [-4.35, 4.31, 22.32], [-5.81, 5.49, 24.08], [-2.9, 2.97, 24.16], [-4.36, 4.14, 24.27], [-2.89, 7.02, 24.95], [-1.43, 7.01, 25.92], [-4.36, 4.2, 26.16], [-2.93, 4.2, 27.2], [-1.45, 6.94, 27.73], [-2.94, 2.59, 28.07], [0.04, 5.76, 27.93], [-7.26, 6.75, 6.99], [1.45, 4.31, 7.01], [0.0, 5.53, 7.24], [-7.26, 8.33, 7.82], [0.0, 2.7, 8.84], [0.0, 5.56, 9.06], [1.45, 5.52, 10.03], [0.0, 2.8, 10.72], [1.45, 3.97, 10.81], [-7.26, 7.06, 10.92], [0.0, 2.64, 12.67], [-5.81, 5.72, 12.8], [-7.26, 6.89, 12.84], [0.0, 4.16, 13.61], [1.45, 4.11, 14.59], [-7.26, 7.02, 14.7], [0.0, 1.36, 15.68], [1.45, 4.23, 16.45], [0.0, 5.41, 16.49], [-5.81, 8.49, 16.62], [1.45, 4.06, 18.37], [-7.26, 7.14, 18.5], [0.0, 2.71, 18.54], [1.45, 5.59, 19.31], [0.0, 5.54, 20.29], [0.0, 2.83, 20.4], [-7.26, 8.39, 21.38], [0.0, 0.05, 22.15], [-7.26, 6.84, 22.19], [1.45, 4.31, 22.32], [-0.0, 5.48, 24.07], [-5.81, 8.58, 24.2], [1.46, 4.14, 24.25], [0.02, 1.41, 24.99], [-7.27, 6.97, 26.01], [1.46, 4.26, 26.11], [-5.8, 9.84, 27.11], [-7.22, 7.11, 27.91], [-5.75, 8.27, 27.88], [-5.79, 5.81, 27.99], [-1.45, 1.14, 6.99], [-1.45, 4.31, 7.01], [-2.9, 5.53, 7.24], [-1.45, 2.72, 7.82], [-2.9, 2.7, 8.84], [-2.9, 5.56, 9.06], [-1.45, 5.52, 10.03], [-2.9, 2.8, 10.72], [-1.45, 3.97, 10.81], [-1.45, 1.45, 10.92], [-2.9, 2.64, 12.67], [0.0, 0.11, 12.8], [-1.45, 1.28, 12.84], [-2.9, 4.16, 13.61], [-1.45, 4.11, 14.59], [-1.45, 1.41, 14.7], [0.0, 6.97, 15.68], [-1.45, 4.23, 16.45], [-2.9, 5.41, 16.49], [0.0, 2.88, 16.62], [-1.45, 4.06, 18.37], [-1.45, 1.53, 18.5], [-2.9, 2.71, 18.54], [-1.45, 5.59, 19.31], [-2.9, 5.54, 20.29], [-2.9, 2.83, 20.4], [-1.45, 2.78, 21.38], [0.0, 5.66, 22.15], [-1.45, 1.23, 22.19], [-1.45, 4.31, 22.32], [-2.9, 5.48, 24.07], [0.0, 2.97, 24.2], [-1.46, 4.14, 24.25], [0.01, 7.03, 24.93], [-1.46, 1.36, 25.93], [-1.5, 4.22, 26.13], [-0.01, 4.2, 27.07], [-1.45, 1.38, 27.73], [-0.08, 2.63, 27.86], [-0.04, 0.09, 28.16], [-7.39, 5.48, 49.02], [-7.09, 7.23, 48.33], [-6.65, 9.16, 48.35], [-5.19, 10.01, 47.94], [-0.12, 2.14, 47.67], [0.35, 3.98, 47.21], [0.45, 6.04, 47.33], [-5.99, 6.98, 46.7], [-0.95, 1.11, 46.58], [-5.66, 10.89, 46.38], [1.12, 3.41, 45.41], [-6.46, 7.62, 45.19], [-1.38, 1.74, 45.03], [-0.58, 5.49, 44.52], [-4.74, 10.36, 44.41], [-7.25, 6.71, 43.94], [0.7, 4.36, 43.95], [2.17, 5.09, 43.52], [-0.47, 1.41, 43.19], [-0.09, 3.38, 42.76], [-2.39, 1.73, 42.45], [-6.37, 6.5, 42.02], [-6.1, 8.44, 41.68], [-0.28, 6.38, 41.23], [0.4, 1.21, 41.28], [0.78, 3.18, 40.87], [1.0, 5.23, 40.68], [-1.15, 3.35, 40.2], [-0.37, 0.31, 40.0], [-5.04, 10.14, 39.75], [-7.09, 8.22, 38.94], [-5.95, 6.83, 38.7], [-0.82, 0.99, 38.49], [-0.07, 4.72, 38.02], [0.16, 6.77, 37.83], [-6.72, 5.94, 37.42], [1.22, 3.57, 37.46], [-6.02, 9.93, 37.01], [0.05, 0.64, 36.68], [0.43, 2.61, 36.25], [1.03, 6.57, 35.93], [-1.5, 2.93, 35.5], [-5.62, 7.67, 35.22], [0.22, 5.59, 34.75], [-7.8, 6.04, 34.73], [-7.41, 8.01, 34.32], [1.49, 4.47, 34.15], [-0.61, 2.6, 33.65], [-5.68, 10.75, 33.46], [-0.2, 6.54, 33.29], [-6.54, 7.48, 32.43], [-1.06, 3.21, 32.11], [2.52, 5.77, 31.94], [0.45, 3.89, 31.33], [0.53, 5.97, 31.46], [-1.86, 2.2, 30.96], [-6.89, 8.38, 30.91], [-5.43, 9.15, 30.5], [-8.01, 5.45, 30.23], [-7.42, 7.23, 29.77], [-3.04, 2.68, 49.02], [-2.73, 4.42, 48.33], [-2.3, 6.35, 48.35], [-0.84, 7.2, 47.94], [-4.48, 4.94, 47.67], [-4.0, 6.79, 47.21], [-3.91, 8.84, 47.33], [-1.63, 4.18, 46.7], [-5.31, 3.91, 46.58], [-1.31, 8.08, 46.38], [-3.23, 6.21, 45.41], [-2.11, 4.82, 45.19], [-5.73, 4.54, 45.03], [-4.94, 8.29, 44.52], [-0.38, 7.56, 44.41], [-2.9, 3.91, 43.94], [-3.66, 7.17, 43.95], [-2.19, 7.89, 43.52], [-4.82, 4.22, 43.19], [-4.44, 6.19, 42.76], [-6.75, 4.54, 42.45], [-2.02, 3.7, 42.02], [-1.75, 5.63, 41.68], [-4.64, 9.18, 41.23], [-3.95, 4.01, 41.28], [-3.57, 5.98, 40.87], [-3.35, 8.04, 40.68], [-5.5, 6.15, 40.2], [-4.73, 3.12, 40.0], [-0.68, 7.34, 39.75], [-2.73, 5.42, 38.94], [-1.59, 4.03, 38.7], [-5.17, 3.8, 38.49], [-4.42, 7.52, 38.02], [-4.2, 9.58, 37.83], [-2.36, 3.13, 37.42], [-3.13, 6.38, 37.46], [-1.67, 7.12, 37.01], [-4.3, 3.44, 36.68], [-3.92, 5.41, 36.25], [-3.33, 9.37, 35.93], [-5.85, 5.73, 35.5], [-1.25, 4.87, 35.2], [-4.15, 8.4, 34.77], [-3.43, 3.23, 34.75], [-3.05, 5.2, 34.32], [-2.86, 7.27, 34.19], [-4.95, 5.39, 33.69], [-1.33, 7.94, 33.51], [-4.57, 9.34, 33.3], [-2.09, 4.69, 32.34], [-5.42, 6.05, 32.17], [-1.76, 8.54, 31.98], [-3.92, 6.78, 31.46], [-3.7, 8.8, 31.51], [-6.28, 5.06, 31.09], [-2.67, 5.59, 30.84], [-1.24, 6.4, 30.29], [-3.61, 2.71, 30.22], [-3.57, 4.54, 29.89]], "largest_force_eV_per_A": 0.059}, "run_times": ["structure search with the learned potential PET-MAD and D3 (280 atoms): 869 s on 16 vCPUs (AMD EPYC).", "r²SCAN+rVV10 potentials and edges of a bulk crystal in our DFT code, 2 runs (10 to 20 atoms): 5 to 7 s each on 16 vCPUs (AMD EPYC, Intel Xeon).", "HSE06 band edges of a bulk crystal in our DFT code, 2 runs (10 to 20 atoms): 10 to 27 s each on 16 vCPUs (AMD EPYC, Intel Xeon).", "r²SCAN+rVV10 relaxation of a slab in our DFT code, 3 runs (120 to 280 atoms): 94 to 685 s each on 16 vCPUs (AMD EPYC, Intel Xeon).", "r²SCAN+rVV10 single point of a slab in our DFT code, 3 runs (120 to 280 atoms): 82 to 380 s each on 16 vCPUs (AMD EPYC, Intel Xeon)."]}